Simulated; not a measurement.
{"formula": "Bi7Ti4TaO21", "space_group": "C2", "property": "orbital make-up of the electronic states", "method": {"name": "r²SCAN, with Löwdin's projections of the states", "program": "our DFT code", "known_error": "In our tests on 61 crystals, our DFT code and VASP agreed within 0.05 eV on a centre and 1 point on a share nine times in ten, but another choice of orbitals often changes a share by 10 to 60% of itself, and typically moves a centre by 0.1 eV, or by 0.3 for an early metal's d and 0.7 for a metal's p."}, "notes": ["Our DFT code projects the states on free atoms' orbitals, made orthogonal by Löwdin's method, and our own script averages over energy, so counts and shares are approximate.", "A shell's centre is the mean energy of the middle 80% of its filled states, over all its element's atoms, and its marks are the means around their 10% and 90% points. Its count includes its share of the bonds, so a formally empty shell has one too.", "What a shell has below the lowest energy that is counted, as in the 2s bands of N, O and F, is left out, so its count can be short.", "Energies are from the valence-band top, and states are counted down to −12 eV, or −17 for Bi 6s. A shell may have gaps between its marks, so its centre is a mean and needn't be a level. Weight in a distant band can pull a mark far out, and the centre too.", "The shares of the highest filled and the lowest empty state are means over any states that are degenerate with them. Those within 0.3 eV can differ, since a flatter band nearby can outweigh that state.", "The rest of the states lies in shells that aren't named, such as most elements' outer s, or in no orbital, as between the atoms. Most metals' empty p shells aren't projected on, so their neighbours' counts and shares take in part of that weight.", "These states are calculated without spin–orbit coupling, which would split Bi 6p and Ta 5d.", "The remaining notes are on the crystal's structure and ground state.", "With spin–orbit coupling a gap in r²SCAN is usually too narrow, so it needn't be nearer the real one than the gap without."], "caution": "The crystal's structure or ground state is in some doubt; see the notes after the results.", "values": {"filled_shells": {"Bi 6s": {"electrons_per_atom": 1.8, "centre_eV": -8.07, "lower_mark_eV": -9.9, "upper_mark_eV": -0.9}, "Bi 6p": {"electrons_per_atom": 1.3, "centre_eV": -3.65, "lower_mark_eV": -5.1, "upper_mark_eV": -1.4}, "Ti 3d": {"electrons_per_atom": 2.0, "centre_eV": -3.2, "lower_mark_eV": -4.8, "upper_mark_eV": -1.4}, "Ta 5d": {"electrons_per_atom": 2.3, "centre_eV": -3.93, "lower_mark_eV": -5.3, "upper_mark_eV": -1.9}, "O 2p": {"electrons_per_atom": 4.9, "centre_eV": -2.54, "lower_mark_eV": -4.9, "upper_mark_eV": -0.8}}, "shares_within_0.3_eV_of_the_valence_band_top_percent": {"O 2p": 82, "Bi 6s": 12, "Ti 3d": 2, "Bi 6p": 2, "the rest": 2}, "shares_within_0.3_eV_of_the_conduction_band_bottom_percent": {"Ti 3d": 84, "O 2p": 7, "Ta 5d": 5, "Bi 6p": 3, "the rest": 2}, "shares_of_the_highest_filled_state_percent": {"O 2p": 88, "Bi 6s": 7, "Bi 6p": 2, "Ti 3d": 1, "the rest": 3}, "shares_of_the_lowest_empty_state_percent": {"Ti 3d": 92, "O 2p": 5, "Bi 6p": 2, "the rest": 1}}, "structure": {"cell": {"a": 58.664, "b": 5.464, "c": 5.41, "beta": 95.18}, "sites": [["Bi", "4c", 0.0375, 0, 0.037], ["Bi", "4c", 0.0375, 0.4999, 0.5365], ["Bi", "4c", 0.1199, 0.018, 0.1403], ["Bi", "4c", 0.1197, 0.5211, 0.5939], ["Bi", "4c", 0.1636, 0.021, 0.6825], ["Bi", "4c", 0.1635, 0.5167, 0.1361], ["Bi", "4c", 0.2498, 0.0033, 0.7419], ["Ti", "2a", 0, 0.4553, 0], ["Ti", "2b", 0, 0.9553, 0.5], ["Ti", "4c", 0.0725, 0.4498, 0.0695], ["Ti", "4c", 0.0724, 0.9497, 0.5726], ["Ti", "4c", 0.2119, 0.4516, 0.7147], ["Ta", "4c", 0.2125, 0.948, 0.2142], ["O", "4c", 0.0053, 0.1699, 0.2504], ["O", "4c", 0.0053, 0.67, 0.2599], ["O", "4c", 0.0331, 0.4053, 0.9616], ["O", "4c", 0.0331, 0.9054, 0.6032], ["O", "4c", 0.0624, 0.2025, 0.3346], ["O", "4c", 0.0624, 0.7024, 0.2877], ["O", "4c", 0.0699, 0.1388, 0.8632], ["O", "4c", 0.0699, 0.6388, 0.7737], ["O", "4c", 0.1021, 0.4432, 0.1576], ["O", "4c", 0.1021, 0.9409, 0.5425], ["O", "4c", 0.1417, 0.2429, 0.8997], ["O", "4c", 0.1417, 0.2438, 0.3997], ["O", "4c", 0.1417, 0.7427, 0.8776], ["O", "4c", 0.1416, 0.744, 0.3779], ["O", "4c", 0.1812, 0.9424, 0.1192], ["O", "4c", 0.1821, 0.4369, 0.7471], ["O", "4c", 0.2133, 0.1368, 0.5151], ["O", "4c", 0.2131, 0.6344, 0.4169], ["O", "4c", 0.2217, 0.2109, 1.0027], ["O", "4c", 0.2214, 0.7101, 0.9425], ["O", "4c", 0.2495, 0.9089, 0.3241]], "relaxed_in": "r²SCAN", "starting_structure": "a guess, made by putting other elements into another crystal's structure, and relaxing or resizing it with learned potentials"}, "ground_state": {"method": "r²SCAN", "program": "our DFT code", "energy_above_hull_meV_per_atom": 0, "magnetic_order": "none"}, "notes_on_the_results": {"notes": ["The remaining notes are on the crystal's structure and ground state.", "The ground state's band edges weren't searched for again with spin–orbit coupling, so its gap with that may be too wide.", "Without spin–orbit coupling, a wide gap in r²SCAN of an oxide of Bi is typically within about 10% of the measured edge of absorption."]}, "run_times": {"this_property": ["Our DFT code, r²SCAN single point with density of states (66 atoms, 5×5×5 k-mesh, 1,100-point k-mesh for the density of states): 71 min on 16 vCPUs (Intel Xeon)."]}}